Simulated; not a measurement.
{"formula": "Li4Ca3Sn2N6", "space_group": "C2/m", "property": "effective masses", "method": {"name": "r²SCAN without spin–orbit coupling or phonons, as the bare bands' conductivity masses, averaged over each edge's carriers at 300 K", "program": "The DFT code and BoltzTraP2 26.3.1", "known_error": "In our tests against HSE06 with spin–orbit coupling, r²SCAN's mean masses were 8% off for the electrons of 12 semiconductors and 13% off for the holes of nine, which were mostly too light."}, "notes": ["A carrier's mass is the harmonic mean over directions.", "The distance to the next band is the least at one k-point, among the states within 0.1 eV of the edge.", "The remaining notes are on the crystal's structure and ground state.", "The gap in r²SCAN is typically 20 to 30% too narrow, by our tests."], "values": {"electron_mass_mₑ": 0.3, "electron_masses_by_direction_mₑ": {"at 10° from [10−1]": 0.24, "along b": 0.28, "at 7° from [101]": 0.42}, "electron_density_of_states_mass_mₑ": 0.29, "effective_density_of_conduction_states_at_300_K_per_cm3": 4e+18, "conduction_bottom_at": "Γ", "distance_to_the_next_conduction_band_eV": 2.03, "hole_mass_mₑ": 1.0, "hole_masses_by_direction_mₑ": {"at 11° from [101]": 0.41, "at 15° from [10−1]": 2.9, "along b": 7.2}, "hole_density_of_states_mass_mₑ": 1.9, "effective_density_of_valence_states_at_300_K_per_cm3": 6.3e+19, "valence_top_at": "Γ", "distance_to_the_next_valence_band_eV": 0.13}, "structure": {"cell": {"a": 5.894, "b": 11.01, "c": 6.255, "beta": 94.18}, "sites": [["Li", "8j", 0.1348, 0.3079, 0.8805], ["Ca", "2a", 0, 0, 0], ["Ca", "4h", 0, 0.165, 0.5], ["Sn", "4i", 0.3956, 0, 0.6963], ["N", "4i", 0.2532, 0, 0.3552], ["N", "8j", 0.2225, 0.3417, 0.1934]], "relaxed_in": "r²SCAN", "starting_structure": "a guess, made by putting other elements into a known structure and scaling its cell"}, "ground_state": {"method": "r²SCAN", "program": "dft", "energy_above_hull_meV_per_atom": 23, "magnetic_order": "none"}, "run_times": {"this_property": ["r²SCAN single point with band energies, 5 runs (15 atoms, 45 k-points): from 6 s (bands at 320 k-points) to 20 s (bands at 289 k-points) on 16 vCPUs, summing to 65 s.", "BoltzTraP2, band interpolation and Boltzmann transport (15 atoms, 4 bands, 610 irreducible k-points): 6 s on 4 vCPUs (AMD EPYC).", "Together these used 18 vCPU-minutes."]}}